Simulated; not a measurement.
{"series": "Thermal ALD on Cu(111) with (CH3)3CNH2", "what_changes": "the metal's precursor", "about": "These values are gathered from the members' own records, and the series may have further members that aren't given here. A pair of members is compared in the methods that have both. The methods disagree on it if two put it in opposite orders, each by more than any stated margin, and it's otherwise too close to tell if one is within that margin. Signs are counted likewise. A percentage is null where the mean size is within the margin. Agreement between methods doesn't show that they're right.", "quantities": [{"quantity": "the lowest temperature at which the film grows, limited or not, in K", "methods_and_checks": ["Our own mean-field simulations of thermal ALD on one face of the film, every 25 °C from 50 to 650 °C, with rate constants from plane-wave DFT: rev-vdW-DF2's structures and vibrations, and each functional's single points. Doses are 10 Pa of the precursor for 2 s and 100 Pa of each co-reactant for 10 s. optB88-vdW is close kin to rev-vdW-DF2, and RPBE has no dispersion, which can give a molecule a false barrier to landing. The model has only the film's own surface and buries free carbon only where a quantity says so, so it can miss the decomposition that ends a real window. It assumes that by-products never return, so that an uphill cycle can run, that a dose of Si or B limits itself, and that just one layer of a compound film can react in a cycle, and mixes freely. It also assumes that H and a co-reactant's own species don't crowd the precursor's, though in DFT's layers they do. Many windows rest on that, so a note gives rev-vdW-DF2's value with shared crowding where it differs. Each cycle has its own list of steps, whose choice can change a carbon-bearing precursor's growth hundreds of times, and decide whether there is any. A full layer can jam, since a step's products need their whole size in it, which can give a false lack of growth. Growth can be very sensitive to those sizes: making one residue 7% smaller cut one cycle's a hundredfold, and giving fragments that differ only in H their own sizes, in place of one, moved some onsets by over 200 K, in several functionals alike. Growth counts as the film's where it's near its composition, the precursor doesn't go on depositing with its residues, and no one foreign solid stays favoured, with over one atom a nm² of its foreign elements on the face, through all the doses (in unlimited growth, the precursor's) of the last cycle, or of most of the last ones where they swing. One usually is after some dose, so a real film may be impure. Growth doesn't count as self-limited where a longer dose of the precursor, or of a co-reactant with Al or Zn, was found to raise the deposit steeply, to several layers. All four functionals put every checked deposition from a halide, a carbonyl or RuO4 too far uphill, by about half of its enthalpy's mean size, so a lack of growth, or etching, may be false even where they agree. This model missed our pass mark against published processes (70% of each outcome right, and temperatures within 50 K, better than guessing their median and 75% in order). So did an earlier version, whose cases guided its changes. It ran at its own doses, on flat faces, and is fitted to no case, but wasn't built blind to any. Growth counted, self-limited or not, at any temperature that the paper tried, unless one foreign solid stayed favoured. The figures are rev-vdW-DF2's. Its new cases are too few for a pass. Of 6 processes that grew the metal, it grew it in 3, but all of those are just old cases with one more dose. In 6 that grew an oxide or a nitride, it grew no metal, but nothing else either. For 7 precursors, its temperatures of decomposition were a mean 219 K from the published ones (42% of the absolute temperature; +162 K with its sign), or 120 K (23%; +40 K) if their carbon can become graphite, against 85 K for guessing their median. Many of the published ones are only upper bounds, and one is disputed. On the old cases, which are no test of the changes, it grew the metal in 19 of the 24 that did (RPBE in 4, and rev-vdW-DF2 in 2 if every adsorbate crowds every other), and wrongly in 3 of the 11 that didn't. It was off by 78 K (16%; +58 K) in 18 lowest reported temperatures of growth, against 47 K for guessing, and by 267 K (50%; +255 K) in 8 of decomposition, or 126 K (24%; +37 K) with graphite, against 86 K. Temperatures outside 50 to 650 °C count as those ends, and without graphite 9 of the 15 precursors didn't decompose below 650 °C. Most of the processes that grew the metal burn the ligands of Ru, Rh or Ir, and none confirms the model's growth from a chloride, or of a silicide or an aluminide. The model also missed our pass mark on published processes for Co, Cu, Ni, Pt, W and four nitrides, with no silicide or aluminide among them. They were listed beforehand, but the model was then changed after runs on closely related cycles, and a few weren't calculated. In rev-vdW-DF2 it grew the metal in 13 of 15 that did (7 if every adsorbate crowds every other, and 4 in RPBE), though two of those were only a Cu precursor's own decomposition. The count stayed at 13 until more of nitrogen's steps were added, which made it 14, but that came after these results had been seen, so the gain is no test. It grew the metal in just 2 of 12 more that had been set aside as poorer tests. It grew a conducting nitride in 2 of 10 that did, and only from 450 °C. Of 28 that gave an oxide, another nitride or nothing, it wrongly grew the conductor in 11 (4 with that crowding), and nothing in 14. With O₂ or O₃ as the only co-reactant, all 12 processes of Co, Cu, Ni and W really gave oxides, but it gave the metal in 7. It was off by a mean 122 K (23% of the absolute temperature; +89 K with its sign) in 11 lowest reported temperatures of growth, most of all on the nitrides, against 79 K for guessing their median. In 11 temperatures of decomposition, many only bounds and none on Cu or Ni, it was off by 264 K (51%; +264 K), or 135 K (26%; +84 K) with graphite, against 66 K. Those figures count as 650 °C the 2 that didn't grow below that, and the 7 that didn't decompose (1 with graphite)."], "members": [{"member": "Cu(P(CH3)3)(acac)", "note": "None up to 923 K in RPBE. Perhaps lower in rev-vdW-DF2, r²SCAN+rVV10 and optB88-vdW. The precursor's carbon has no sink in the model's main runs, so any that stays shuts the face, and limits the growth by assumption. A lack of deposition by the precursor alone, or a window's upper end, is therefore no sign that it's stable. In the other limit, if its carbon can also become graphite with no barrier, which may be too easy, the precursor alone first goes on depositing at 50 °C in rev-vdW-DF2. Only bare C atoms and chains become graphite, so any other fragments can jam the face, and delay that by over 100 K. Growth counts as self-limited at 200 °C in r²SCAN+rVV10; 175 °C in optB88-vdW, though it's unlimited at a lower temperature. Only thresholds tell the two apart, so it may still rise in step with the dose. ", "rev-vdW-DF2": 323.0, "r²SCAN+rVV10": 323.0, "optB88-vdW": 323.0}, {"member": "Cu(P(CH3)3)Cp", "note": "None up to 923 K in rev-vdW-DF2, r²SCAN+rVV10, optB88-vdW and RPBE. As the precursor lands, a ligand already lets go of much of its hold on the metal, so its binding includes that, and its first barriers aren't those of the whole molecule. Whether a search finds such a form is partly chance, and can make similar precursors' binding differ by over 2 eV. The precursor's carbon has no sink in the model's main runs, so any that stays shuts the face, and limits the growth by assumption. A lack of deposition by the precursor alone, or a window's upper end, is therefore no sign that it's stable. In the other limit, if its carbon can also become graphite with no barrier, which may be too easy, the precursor alone first goes on depositing at 400 °C in rev-vdW-DF2. Only bare C atoms and chains become graphite, so any other fragments can jam the face, and delay that by over 100 K."}, {"member": "Cu(acac)2", "note": "None up to 923 K in rev-vdW-DF2, r²SCAN+rVV10, optB88-vdW and RPBE. The cycles already deposit from 923 K in rev-vdW-DF2 (solid C), and only the favouring of that solid keeps this from counting. How much of it would form wasn't calculated. As the precursor lands, a ligand already lets go of much of its hold on the metal, so its binding includes that, and its first barriers aren't those of the whole molecule. Whether a search finds such a form is partly chance, and can make similar precursors' binding differ by over 2 eV. The precursor's carbon has no sink in the model's main runs, so any that stays shuts the face, and limits the growth by assumption. A lack of deposition by the precursor alone, or a window's upper end, is therefore no sign that it's stable. In the other limit, if its carbon can also become graphite with no barrier, which may be too easy, the precursor alone first goes on depositing at 450 °C in rev-vdW-DF2. Only bare C atoms and chains become graphite, so any other fragments can jam the face, and delay that by over 100 K."}, {"member": "Cu(dmap)2", "note": "None up to 923 K in RPBE. Perhaps lower in rev-vdW-DF2, r²SCAN+rVV10 and optB88-vdW. Published ALD with this precursor runs at 80 to 175 °C, so any deposition by itself there, and the unlimited growth that follows from it, are probably false. As the precursor lands, a ligand already lets go of much of its hold on the metal, so its binding includes that, and its first barriers aren't those of the whole molecule. Whether a search finds such a form is partly chance, and can make similar precursors' binding differ by over 2 eV. The precursor's carbon has no sink in the model's main runs, so any that stays shuts the face, and limits the growth by assumption. A lack of deposition by the precursor alone, or a window's upper end, is therefore no sign that it's stable. In the other limit, if its carbon can also become graphite with no barrier, which may be too easy, the precursor alone first goes on depositing at 50 °C in rev-vdW-DF2. Only bare C atoms and chains become graphite, so any other fragments can jam the face, and delay that by over 100 K.", "rev-vdW-DF2": 323.0, "r²SCAN+rVV10": 323.0, "optB88-vdW": 323.0}, {"member": "Cu(hfac)(cod)", "note": "None up to 923 K in RPBE. Perhaps lower in rev-vdW-DF2, r²SCAN+rVV10 and optB88-vdW. As the precursor lands, a ligand already lets go of much of its hold on the metal, so its binding includes that, and its first barriers aren't those of the whole molecule. Whether a search finds such a form is partly chance, and can make similar precursors' binding differ by over 2 eV. The precursor's carbon has no sink in the model's main runs, so any that stays shuts the face, and limits the growth by assumption. A lack of deposition by the precursor alone, or a window's upper end, is therefore no sign that it's stable. In the other limit, if its carbon can also become graphite with no barrier, which may be too easy, the precursor alone first goes on depositing at 50 °C in rev-vdW-DF2. Only bare C atoms and chains become graphite, so any other fragments can jam the face, and delay that by over 100 K. Growth counts as self-limited at 175 to 200 °C in rev-vdW-DF2; 225 °C in optB88-vdW, though it's unlimited at a lower temperature. Only thresholds tell the two apart, so it may still rise in step with the dose.", "rev-vdW-DF2": 323.0, "r²SCAN+rVV10": 323.0, "optB88-vdW": 323.0}, {"member": "Cu(hfac)(vtms)", "note": "None up to 923 K in rev-vdW-DF2, r²SCAN+rVV10, optB88-vdW and RPBE. The precursor's carbon has no sink in the model's main runs, so any that stays shuts the face, and limits the growth by assumption. A lack of deposition by the precursor alone, or a window's upper end, is therefore no sign that it's stable. In the other limit, if its carbon can also become graphite with no barrier, which may be too easy, the precursor alone still stops up to 650 °C in rev-vdW-DF2. Other residues, or fragments that don't reach bare C, can still shut the face, so that is no sign of stability either."}, {"member": "Cu(hfac)2", "note": "None up to 923 K in rev-vdW-DF2, r²SCAN+rVV10, optB88-vdW and RPBE. As the precursor lands, a ligand already lets go of much of its hold on the metal, so its binding includes that, and its first barriers aren't those of the whole molecule. Whether a search finds such a form is partly chance, and can make similar precursors' binding differ by over 2 eV. The precursor's carbon has no sink in the model's main runs, so any that stays shuts the face, and limits the growth by assumption. A lack of deposition by the precursor alone, or a window's upper end, is therefore no sign that it's stable. In the other limit, if its carbon can also become graphite with no barrier, which may be too easy, the precursor alone still stops up to 650 °C in rev-vdW-DF2. Other residues, or fragments that don't reach bare C, can still shut the face, so that is no sign of stability either."}, {"member": "[Cu(Me-amd)]2", "note": "As the precursor lands, a ligand already lets go of much of its hold on the metal, so its binding includes that, and its first barriers aren't those of the whole molecule. Whether a search finds such a form is partly chance, and can make similar precursors' binding differ by over 2 eV. The precursor's carbon has no sink in the model's main runs, so any that stays shuts the face, and limits the growth by assumption. A lack of deposition by the precursor alone, or a window's upper end, is therefore no sign that it's stable. In the other limit, if its carbon can also become graphite with no barrier, which may be too easy, the precursor alone first goes on depositing at 125 °C in rev-vdW-DF2. Only bare C atoms and chains become graphite, so any other fragments can jam the face, and delay that by over 100 K.", "rev-vdW-DF2": 398.0, "r²SCAN+rVV10": 348.0, "optB88-vdW": 373.0, "RPBE": 698.0}, {"member": "[Cu(iPr-amd)]2", "note": "None up to 923 K in RPBE. Perhaps lower in rev-vdW-DF2, r²SCAN+rVV10 and optB88-vdW. The cycles already deposit from 923 K in RPBE (solid C), and only the favouring of that solid keeps this from counting. How much of it would form wasn't calculated. As the precursor lands, a ligand already lets go of much of its hold on the metal, so its binding includes that, and its first barriers aren't those of the whole molecule. Whether a search finds such a form is partly chance, and can make similar precursors' binding differ by over 2 eV. The precursor's carbon has no sink in the model's main runs, so any that stays shuts the face, and limits the growth by assumption. A lack of deposition by the precursor alone, or a window's upper end, is therefore no sign that it's stable. In the other limit, if its carbon can also become graphite with no barrier, which may be too easy, the precursor alone first goes on depositing at 50 °C in rev-vdW-DF2. Only bare C atoms and chains become graphite, so any other fragments can jam the face, and delay that by over 100 K.", "rev-vdW-DF2": 323.0, "r²SCAN+rVV10": 323.0, "optB88-vdW": 323.0}, {"member": "[CuCl]3", "note": "None up to 923 K in RPBE. For this halide the functionals may err downhill. rev-vdW-DF2's enthalpy of 1/4 [CuCl]4(g) → Cu(s) + 1/2 Cl2(g) at 25 °C is 0.72 eV, 28% under ωB97M-V's 1.00 (which uses the metal's measured sublimation), and optB88-vdW's is near it. So their growth, above all by the precursor alone, may be false or begin too cold. In rev-vdW-DF2 CuCl's dose is over 10,000 times its vapour pressure at 50 °C, so it would probably just condense there. The model doesn't let it, so any growth there may be false.", "rev-vdW-DF2": 773.0, "r²SCAN+rVV10": 798.0, "optB88-vdW": 798.0}, {"member": "[CuI]3", "note": "For this halide the functionals may err downhill. rev-vdW-DF2's enthalpy of 1/4 [CuI]4(g) → Cu(s) + 1/2 I2(g) at 25 °C is 0.16 eV, 62% under ωB97M-V's 0.42 (which uses the metal's measured sublimation), and optB88-vdW's is near it. So their growth, above all by the precursor alone, may be false or begin too cold. In rev-vdW-DF2 CuI's dose is over 10,000 times its vapour pressure at 50 to 175 °C, so it would probably just condense there. The model doesn't let it, so any growth there may be false.", "rev-vdW-DF2": 573.0, "r²SCAN+rVV10": 648.0, "optB88-vdW": 573.0, "RPBE": 548.0}], "agreement": {"margin": 25.0, "all methods but RPBE": {"on_each_member's_sign": {"agree": 7, "disagree": 0}, "on_each_pair's_order": {"agree": 11, "disagree": 0, "too_close_to_tell": 10}}, "all methods": {"on_each_member's_sign": {"agree": 7, "disagree": 0}, "on_each_pair's_order": {"agree": 10, "disagree": 1, "too_close_to_tell": 10}}, "r²SCAN+rVV10 against rev-vdW-DF2": {"on_each_member's_sign": {"agree": 7, "disagree": 0}, "on_each_pair's_order": {"agree": 11, "disagree": 0, "too_close_to_tell": 10}, "mean_difference": 7.14, "mean_absolute_difference_as_percent_of_the_mean_size": 4.9, "mean_absolute_difference_in_changes_between_members_as_percent_of_their_mean_size": 22.1}, "optB88-vdW against rev-vdW-DF2": {"on_each_member's_sign": {"agree": 7, "disagree": 0}, "on_each_pair's_order": {"agree": 15, "disagree": 0, "too_close_to_tell": 6}, "mean_difference": 0.0, "mean_absolute_difference_as_percent_of_the_mean_size": 1.6, "mean_absolute_difference_in_changes_between_members_as_percent_of_their_mean_size": 7.8}, "RPBE against rev-vdW-DF2": {"on_each_member's_sign": {"agree": 2, "disagree": 0}, "on_each_pair's_order": {"agree": 0, "disagree": 1}, "mean_difference": 138.0, "mean_absolute_difference_as_percent_of_the_mean_size": 33.5, "mean_absolute_difference_in_changes_between_members_as_percent_of_their_mean_size": 185.7}}}, {"quantity": "the lowest temperature at which the precursor by itself goes on depositing its metal, or a carbide, nitride, oxide or phosphide of it, in K", "methods_and_checks": ["Our own mean-field simulations of thermal ALD on one face of the film, every 25 °C from 50 to 650 °C, with rate constants from plane-wave DFT: rev-vdW-DF2's structures and vibrations, and each functional's single points. Doses are 10 Pa of the precursor for 2 s and 100 Pa of each co-reactant for 10 s. optB88-vdW is close kin to rev-vdW-DF2, and RPBE has no dispersion, which can give a molecule a false barrier to landing. The model has only the film's own surface and buries free carbon only where a quantity says so, so it can miss the decomposition that ends a real window. It assumes that by-products never return, so that an uphill cycle can run, that a dose of Si or B limits itself, and that just one layer of a compound film can react in a cycle, and mixes freely. It also assumes that H and a co-reactant's own species don't crowd the precursor's, though in DFT's layers they do. Many windows rest on that, so a note gives rev-vdW-DF2's value with shared crowding where it differs. Each cycle has its own list of steps, whose choice can change a carbon-bearing precursor's growth hundreds of times, and decide whether there is any. A full layer can jam, since a step's products need their whole size in it, which can give a false lack of growth. Growth can be very sensitive to those sizes: making one residue 7% smaller cut one cycle's a hundredfold, and giving fragments that differ only in H their own sizes, in place of one, moved some onsets by over 200 K, in several functionals alike. Growth counts as the film's where it's near its composition, the precursor doesn't go on depositing with its residues, and no one foreign solid stays favoured, with over one atom a nm² of its foreign elements on the face, through all the doses (in unlimited growth, the precursor's) of the last cycle, or of most of the last ones where they swing. One usually is after some dose, so a real film may be impure. Growth doesn't count as self-limited where a longer dose of the precursor, or of a co-reactant with Al or Zn, was found to raise the deposit steeply, to several layers. All four functionals put every checked deposition from a halide, a carbonyl or RuO4 too far uphill, by about half of its enthalpy's mean size, so a lack of growth, or etching, may be false even where they agree. This model missed our pass mark against published processes (70% of each outcome right, and temperatures within 50 K, better than guessing their median and 75% in order). So did an earlier version, whose cases guided its changes. It ran at its own doses, on flat faces, and is fitted to no case, but wasn't built blind to any. Growth counted, self-limited or not, at any temperature that the paper tried, unless one foreign solid stayed favoured. The figures are rev-vdW-DF2's. Its new cases are too few for a pass. Of 6 processes that grew the metal, it grew it in 3, but all of those are just old cases with one more dose. In 6 that grew an oxide or a nitride, it grew no metal, but nothing else either. For 7 precursors, its temperatures of decomposition were a mean 219 K from the published ones (42% of the absolute temperature; +162 K with its sign), or 120 K (23%; +40 K) if their carbon can become graphite, against 85 K for guessing their median. Many of the published ones are only upper bounds, and one is disputed. On the old cases, which are no test of the changes, it grew the metal in 19 of the 24 that did (RPBE in 4, and rev-vdW-DF2 in 2 if every adsorbate crowds every other), and wrongly in 3 of the 11 that didn't. It was off by 78 K (16%; +58 K) in 18 lowest reported temperatures of growth, against 47 K for guessing, and by 267 K (50%; +255 K) in 8 of decomposition, or 126 K (24%; +37 K) with graphite, against 86 K. Temperatures outside 50 to 650 °C count as those ends, and without graphite 9 of the 15 precursors didn't decompose below 650 °C. Most of the processes that grew the metal burn the ligands of Ru, Rh or Ir, and none confirms the model's growth from a chloride, or of a silicide or an aluminide. The model also missed our pass mark on published processes for Co, Cu, Ni, Pt, W and four nitrides, with no silicide or aluminide among them. They were listed beforehand, but the model was then changed after runs on closely related cycles, and a few weren't calculated. In rev-vdW-DF2 it grew the metal in 13 of 15 that did (7 if every adsorbate crowds every other, and 4 in RPBE), though two of those were only a Cu precursor's own decomposition. The count stayed at 13 until more of nitrogen's steps were added, which made it 14, but that came after these results had been seen, so the gain is no test. It grew the metal in just 2 of 12 more that had been set aside as poorer tests. It grew a conducting nitride in 2 of 10 that did, and only from 450 °C. Of 28 that gave an oxide, another nitride or nothing, it wrongly grew the conductor in 11 (4 with that crowding), and nothing in 14. With O₂ or O₃ as the only co-reactant, all 12 processes of Co, Cu, Ni and W really gave oxides, but it gave the metal in 7. It was off by a mean 122 K (23% of the absolute temperature; +89 K with its sign) in 11 lowest reported temperatures of growth, most of all on the nitrides, against 79 K for guessing their median. In 11 temperatures of decomposition, many only bounds and none on Cu or Ni, it was off by 264 K (51%; +264 K), or 135 K (26%; +84 K) with graphite, against 66 K. Those figures count as 650 °C the 2 that didn't grow below that, and the 7 that didn't decompose (1 with graphite)."], "members": [{"member": "Cu(P(CH3)3)(acac)", "note": "No temperature can be given in RPBE. Perhaps lower in rev-vdW-DF2, r²SCAN+rVV10 and optB88-vdW. The precursor's carbon has no sink in the model's main runs, so any that stays shuts the face, and limits the growth by assumption. A lack of deposition by the precursor alone, or a window's upper end, is therefore no sign that it's stable. In the other limit, if its carbon can also become graphite with no barrier, which may be too easy, the precursor alone first goes on depositing at 50 °C in rev-vdW-DF2. Only bare C atoms and chains become graphite, so any other fragments can jam the face, and delay that by over 100 K.", "rev-vdW-DF2": 323.0, "r²SCAN+rVV10": 323.0, "optB88-vdW": 323.0}, {"member": "Cu(P(CH3)3)Cp", "note": "No temperature can be given in rev-vdW-DF2, r²SCAN+rVV10, optB88-vdW and RPBE. As the precursor lands, a ligand already lets go of much of its hold on the metal, so its binding includes that, and its first barriers aren't those of the whole molecule. Whether a search finds such a form is partly chance, and can make similar precursors' binding differ by over 2 eV. The precursor's carbon has no sink in the model's main runs, so any that stays shuts the face, and limits the growth by assumption. A lack of deposition by the precursor alone, or a window's upper end, is therefore no sign that it's stable. In the other limit, if its carbon can also become graphite with no barrier, which may be too easy, the precursor alone first goes on depositing at 400 °C in rev-vdW-DF2. Only bare C atoms and chains become graphite, so any other fragments can jam the face, and delay that by over 100 K."}, {"member": "Cu(acac)2", "note": "No temperature can be given in RPBE. With shared crowding, none. As the precursor lands, a ligand already lets go of much of its hold on the metal, so its binding includes that, and its first barriers aren't those of the whole molecule. Whether a search finds such a form is partly chance, and can make similar precursors' binding differ by over 2 eV. The precursor's carbon has no sink in the model's main runs, so any that stays shuts the face, and limits the growth by assumption. A lack of deposition by the precursor alone, or a window's upper end, is therefore no sign that it's stable. In the other limit, if its carbon can also become graphite with no barrier, which may be too easy, the precursor alone first goes on depositing at 450 °C in rev-vdW-DF2. Only bare C atoms and chains become graphite, so any other fragments can jam the face, and delay that by over 100 K.", "rev-vdW-DF2": 923.0, "r²SCAN+rVV10": 923.0, "optB88-vdW": 923.0}, {"member": "Cu(dmap)2", "note": "No temperature can be given in RPBE. Perhaps lower in rev-vdW-DF2, r²SCAN+rVV10 and optB88-vdW. Published ALD with this precursor runs at 80 to 175 °C, so any deposition by itself there, and the unlimited growth that follows from it, are probably false. As the precursor lands, a ligand already lets go of much of its hold on the metal, so its binding includes that, and its first barriers aren't those of the whole molecule. Whether a search finds such a form is partly chance, and can make similar precursors' binding differ by over 2 eV. The precursor's carbon has no sink in the model's main runs, so any that stays shuts the face, and limits the growth by assumption. A lack of deposition by the precursor alone, or a window's upper end, is therefore no sign that it's stable. In the other limit, if its carbon can also become graphite with no barrier, which may be too easy, the precursor alone first goes on depositing at 50 °C in rev-vdW-DF2. Only bare C atoms and chains become graphite, so any other fragments can jam the face, and delay that by over 100 K.", "rev-vdW-DF2": 323.0, "r²SCAN+rVV10": 323.0, "optB88-vdW": 323.0}, {"member": "Cu(hfac)(cod)", "note": "No temperature can be given in RPBE. Perhaps lower in rev-vdW-DF2, r²SCAN+rVV10 and optB88-vdW. As the precursor lands, a ligand already lets go of much of its hold on the metal, so its binding includes that, and its first barriers aren't those of the whole molecule. Whether a search finds such a form is partly chance, and can make similar precursors' binding differ by over 2 eV. The precursor's carbon has no sink in the model's main runs, so any that stays shuts the face, and limits the growth by assumption. A lack of deposition by the precursor alone, or a window's upper end, is therefore no sign that it's stable. In the other limit, if its carbon can also become graphite with no barrier, which may be too easy, the precursor alone first goes on depositing at 50 °C in rev-vdW-DF2. Only bare C atoms and chains become graphite, so any other fragments can jam the face, and delay that by over 100 K.", "rev-vdW-DF2": 323.0, "r²SCAN+rVV10": 323.0, "optB88-vdW": 323.0}, {"member": "Cu(hfac)(vtms)", "note": "No temperature can be given in rev-vdW-DF2, r²SCAN+rVV10, optB88-vdW and RPBE. The precursor's carbon has no sink in the model's main runs, so any that stays shuts the face, and limits the growth by assumption. A lack of deposition by the precursor alone, or a window's upper end, is therefore no sign that it's stable. In the other limit, if its carbon can also become graphite with no barrier, which may be too easy, the precursor alone still stops up to 650 °C in rev-vdW-DF2. Other residues, or fragments that don't reach bare C, can still shut the face, so that is no sign of stability either."}, {"member": "Cu(hfac)2", "note": "No temperature can be given in rev-vdW-DF2, r²SCAN+rVV10, optB88-vdW and RPBE. As the precursor lands, a ligand already lets go of much of its hold on the metal, so its binding includes that, and its first barriers aren't those of the whole molecule. Whether a search finds such a form is partly chance, and can make similar precursors' binding differ by over 2 eV. The precursor's carbon has no sink in the model's main runs, so any that stays shuts the face, and limits the growth by assumption. A lack of deposition by the precursor alone, or a window's upper end, is therefore no sign that it's stable. In the other limit, if its carbon can also become graphite with no barrier, which may be too easy, the precursor alone still stops up to 650 °C in rev-vdW-DF2. Other residues, or fragments that don't reach bare C, can still shut the face, so that is no sign of stability either."}, {"member": "[Cu(Me-amd)]2", "note": "As the precursor lands, a ligand already lets go of much of its hold on the metal, so its binding includes that, and its first barriers aren't those of the whole molecule. Whether a search finds such a form is partly chance, and can make similar precursors' binding differ by over 2 eV. The precursor's carbon has no sink in the model's main runs, so any that stays shuts the face, and limits the growth by assumption. A lack of deposition by the precursor alone, or a window's upper end, is therefore no sign that it's stable. In the other limit, if its carbon can also become graphite with no barrier, which may be too easy, the precursor alone first goes on depositing at 125 °C in rev-vdW-DF2. Only bare C atoms and chains become graphite, so any other fragments can jam the face, and delay that by over 100 K.", "rev-vdW-DF2": 398.0, "r²SCAN+rVV10": 348.0, "optB88-vdW": 398.0, "RPBE": 698.0}, {"member": "[Cu(iPr-amd)]2", "note": "No temperature can be given in RPBE. Perhaps lower in rev-vdW-DF2, r²SCAN+rVV10 and optB88-vdW. As the precursor lands, a ligand already lets go of much of its hold on the metal, so its binding includes that, and its first barriers aren't those of the whole molecule. Whether a search finds such a form is partly chance, and can make similar precursors' binding differ by over 2 eV. The precursor's carbon has no sink in the model's main runs, so any that stays shuts the face, and limits the growth by assumption. A lack of deposition by the precursor alone, or a window's upper end, is therefore no sign that it's stable. In the other limit, if its carbon can also become graphite with no barrier, which may be too easy, the precursor alone first goes on depositing at 50 °C in rev-vdW-DF2. Only bare C atoms and chains become graphite, so any other fragments can jam the face, and delay that by over 100 K.", "rev-vdW-DF2": 323.0, "r²SCAN+rVV10": 323.0, "optB88-vdW": 323.0}, {"member": "[CuCl]3", "note": "None up to 923 K in RPBE. For this halide the functionals may err downhill. rev-vdW-DF2's enthalpy of 1/4 [CuCl]4(g) → Cu(s) + 1/2 Cl2(g) at 25 °C is 0.72 eV, 28% under ωB97M-V's 1.00 (which uses the metal's measured sublimation), and optB88-vdW's is near it. So their growth, above all by the precursor alone, may be false or begin too cold. In rev-vdW-DF2 CuCl's dose is over 10,000 times its vapour pressure at 50 °C, so it would probably just condense there. The model doesn't let it, so any growth there may be false.", "rev-vdW-DF2": 773.0, "r²SCAN+rVV10": 798.0, "optB88-vdW": 798.0}, {"member": "[CuI]3", "note": "For this halide the functionals may err downhill. rev-vdW-DF2's enthalpy of 1/4 [CuI]4(g) → Cu(s) + 1/2 I2(g) at 25 °C is 0.16 eV, 62% under ωB97M-V's 0.42 (which uses the metal's measured sublimation), and optB88-vdW's is near it. So their growth, above all by the precursor alone, may be false or begin too cold. In rev-vdW-DF2 CuI's dose is over 10,000 times its vapour pressure at 50 to 175 °C, so it would probably just condense there. The model doesn't let it, so any growth there may be false.", "rev-vdW-DF2": 598.0, "r²SCAN+rVV10": 673.0, "optB88-vdW": 598.0, "RPBE": 548.0}], "agreement": {"margin": 25.0, "all methods but RPBE": {"on_each_member's_sign": {"agree": 8, "disagree": 0}, "on_each_pair's_order": {"agree": 18, "disagree": 0, "too_close_to_tell": 10}}, "all methods": {"on_each_member's_sign": {"agree": 8, "disagree": 0}, "on_each_pair's_order": {"agree": 17, "disagree": 1, "too_close_to_tell": 10}}, "r²SCAN+rVV10 against rev-vdW-DF2": {"on_each_member's_sign": {"agree": 8, "disagree": 0}, "on_each_pair's_order": {"agree": 18, "disagree": 0, "too_close_to_tell": 10}, "mean_difference": 6.25, "mean_absolute_difference_as_percent_of_the_mean_size": 3.8, "mean_absolute_difference_in_changes_between_members_as_percent_of_their_mean_size": 13.6}, "optB88-vdW against rev-vdW-DF2": {"on_each_member's_sign": {"agree": 8, "disagree": 0}, "on_each_pair's_order": {"agree": 22, "disagree": 0, "too_close_to_tell": 6}, "mean_difference": 3.12, "mean_absolute_difference_as_percent_of_the_mean_size": 0.6, "mean_absolute_difference_in_changes_between_members_as_percent_of_their_mean_size": 2.4}, "RPBE against rev-vdW-DF2": {"on_each_member's_sign": {"agree": 2, "disagree": 0}, "on_each_pair's_order": {"agree": 0, "disagree": 1}, "mean_difference": 125.0, "mean_absolute_difference_as_percent_of_the_mean_size": 35.1, "mean_absolute_difference_in_changes_between_members_as_percent_of_their_mean_size": 175.0}}}, {"quantity": "the lowest temperature at which one dose of the precursor by itself leaves a C atom a nm² in broken ligands, in K", "methods_and_checks": ["Our own mean-field simulations of thermal ALD on one face of the film, every 25 °C from 50 to 650 °C, with rate constants from plane-wave DFT: rev-vdW-DF2's structures and vibrations, and each functional's single points. Doses are 10 Pa of the precursor for 2 s and 100 Pa of each co-reactant for 10 s. optB88-vdW is close kin to rev-vdW-DF2, and RPBE has no dispersion, which can give a molecule a false barrier to landing. The model has only the film's own surface and buries free carbon only where a quantity says so, so it can miss the decomposition that ends a real window. It assumes that by-products never return, so that an uphill cycle can run, that a dose of Si or B limits itself, and that just one layer of a compound film can react in a cycle, and mixes freely. It also assumes that H and a co-reactant's own species don't crowd the precursor's, though in DFT's layers they do. Many windows rest on that, so a note gives rev-vdW-DF2's value with shared crowding where it differs. Each cycle has its own list of steps, whose choice can change a carbon-bearing precursor's growth hundreds of times, and decide whether there is any. A full layer can jam, since a step's products need their whole size in it, which can give a false lack of growth. Growth can be very sensitive to those sizes: making one residue 7% smaller cut one cycle's a hundredfold, and giving fragments that differ only in H their own sizes, in place of one, moved some onsets by over 200 K, in several functionals alike. Growth counts as the film's where it's near its composition, the precursor doesn't go on depositing with its residues, and no one foreign solid stays favoured, with over one atom a nm² of its foreign elements on the face, through all the doses (in unlimited growth, the precursor's) of the last cycle, or of most of the last ones where they swing. One usually is after some dose, so a real film may be impure. Growth doesn't count as self-limited where a longer dose of the precursor, or of a co-reactant with Al or Zn, was found to raise the deposit steeply, to several layers. All four functionals put every checked deposition from a halide, a carbonyl or RuO4 too far uphill, by about half of its enthalpy's mean size, so a lack of growth, or etching, may be false even where they agree. This model missed our pass mark against published processes (70% of each outcome right, and temperatures within 50 K, better than guessing their median and 75% in order). So did an earlier version, whose cases guided its changes. It ran at its own doses, on flat faces, and is fitted to no case, but wasn't built blind to any. Growth counted, self-limited or not, at any temperature that the paper tried, unless one foreign solid stayed favoured. The figures are rev-vdW-DF2's. Its new cases are too few for a pass. Of 6 processes that grew the metal, it grew it in 3, but all of those are just old cases with one more dose. In 6 that grew an oxide or a nitride, it grew no metal, but nothing else either. For 7 precursors, its temperatures of decomposition were a mean 219 K from the published ones (42% of the absolute temperature; +162 K with its sign), or 120 K (23%; +40 K) if their carbon can become graphite, against 85 K for guessing their median. Many of the published ones are only upper bounds, and one is disputed. On the old cases, which are no test of the changes, it grew the metal in 19 of the 24 that did (RPBE in 4, and rev-vdW-DF2 in 2 if every adsorbate crowds every other), and wrongly in 3 of the 11 that didn't. It was off by 78 K (16%; +58 K) in 18 lowest reported temperatures of growth, against 47 K for guessing, and by 267 K (50%; +255 K) in 8 of decomposition, or 126 K (24%; +37 K) with graphite, against 86 K. Temperatures outside 50 to 650 °C count as those ends, and without graphite 9 of the 15 precursors didn't decompose below 650 °C. Most of the processes that grew the metal burn the ligands of Ru, Rh or Ir, and none confirms the model's growth from a chloride, or of a silicide or an aluminide. The model also missed our pass mark on published processes for Co, Cu, Ni, Pt, W and four nitrides, with no silicide or aluminide among them. They were listed beforehand, but the model was then changed after runs on closely related cycles, and a few weren't calculated. In rev-vdW-DF2 it grew the metal in 13 of 15 that did (7 if every adsorbate crowds every other, and 4 in RPBE), though two of those were only a Cu precursor's own decomposition. The count stayed at 13 until more of nitrogen's steps were added, which made it 14, but that came after these results had been seen, so the gain is no test. It grew the metal in just 2 of 12 more that had been set aside as poorer tests. It grew a conducting nitride in 2 of 10 that did, and only from 450 °C. Of 28 that gave an oxide, another nitride or nothing, it wrongly grew the conductor in 11 (4 with that crowding), and nothing in 14. With O₂ or O₃ as the only co-reactant, all 12 processes of Co, Cu, Ni and W really gave oxides, but it gave the metal in 7. It was off by a mean 122 K (23% of the absolute temperature; +89 K with its sign) in 11 lowest reported temperatures of growth, most of all on the nitrides, against 79 K for guessing their median. In 11 temperatures of decomposition, many only bounds and none on Cu or Ni, it was off by 264 K (51%; +264 K), or 135 K (26%; +84 K) with graphite, against 66 K. Those figures count as 650 °C the 2 that didn't grow below that, and the 7 that didn't decompose (1 with graphite)."], "members": [{"member": "Cu(P(CH3)3)(acac)", "note": "None up to 923 K in RPBE. Perhaps lower in r²SCAN+rVV10. The precursor's carbon has no sink in the model's main runs, so any that stays shuts the face, and limits the growth by assumption. A lack of deposition by the precursor alone, or a window's upper end, is therefore no sign that it's stable. In the other limit, if its carbon can also become graphite with no barrier, which may be too easy, the precursor alone first goes on depositing at 50 °C in rev-vdW-DF2. Only bare C atoms and chains become graphite, so any other fragments can jam the face, and delay that by over 100 K.", "rev-vdW-DF2": 398.0, "r²SCAN+rVV10": 323.0, "optB88-vdW": 448.0}, {"member": "Cu(P(CH3)3)Cp", "note": "None up to 923 K in RPBE. With shared crowding, 623 K. As the precursor lands, a ligand already lets go of much of its hold on the metal, so its binding includes that, and its first barriers aren't those of the whole molecule. Whether a search finds such a form is partly chance, and can make similar precursors' binding differ by over 2 eV. The precursor's carbon has no sink in the model's main runs, so any that stays shuts the face, and limits the growth by assumption. A lack of deposition by the precursor alone, or a window's upper end, is therefore no sign that it's stable. In the other limit, if its carbon can also become graphite with no barrier, which may be too easy, the precursor alone first goes on depositing at 400 °C in rev-vdW-DF2. Only bare C atoms and chains become graphite, so any other fragments can jam the face, and delay that by over 100 K.", "rev-vdW-DF2": 598.0, "r²SCAN+rVV10": 598.0, "optB88-vdW": 623.0}, {"member": "Cu(acac)2", "note": "None up to 923 K in RPBE. Perhaps lower in r²SCAN+rVV10. As the precursor lands, a ligand already lets go of much of its hold on the metal, so its binding includes that, and its first barriers aren't those of the whole molecule. Whether a search finds such a form is partly chance, and can make similar precursors' binding differ by over 2 eV. The precursor's carbon has no sink in the model's main runs, so any that stays shuts the face, and limits the growth by assumption. A lack of deposition by the precursor alone, or a window's upper end, is therefore no sign that it's stable. In the other limit, if its carbon can also become graphite with no barrier, which may be too easy, the precursor alone first goes on depositing at 450 °C in rev-vdW-DF2. Only bare C atoms and chains become graphite, so any other fragments can jam the face, and delay that by over 100 K.", "rev-vdW-DF2": 398.0, "r²SCAN+rVV10": 323.0, "optB88-vdW": 448.0}, {"member": "Cu(dmap)2", "note": "None up to 923 K in rev-vdW-DF2, optB88-vdW and RPBE. Published ALD with this precursor runs at 80 to 175 °C, so any deposition by itself there, and the unlimited growth that follows from it, are probably false. As the precursor lands, a ligand already lets go of much of its hold on the metal, so its binding includes that, and its first barriers aren't those of the whole molecule. Whether a search finds such a form is partly chance, and can make similar precursors' binding differ by over 2 eV. The precursor's carbon has no sink in the model's main runs, so any that stays shuts the face, and limits the growth by assumption. A lack of deposition by the precursor alone, or a window's upper end, is therefore no sign that it's stable. In the other limit, if its carbon can also become graphite with no barrier, which may be too easy, the precursor alone first goes on depositing at 50 °C in rev-vdW-DF2. Only bare C atoms and chains become graphite, so any other fragments can jam the face, and delay that by over 100 K.", "r²SCAN+rVV10": 698.0}, {"member": "Cu(hfac)(cod)", "note": "None up to 923 K in RPBE. As the precursor lands, a ligand already lets go of much of its hold on the metal, so its binding includes that, and its first barriers aren't those of the whole molecule. Whether a search finds such a form is partly chance, and can make similar precursors' binding differ by over 2 eV. The precursor's carbon has no sink in the model's main runs, so any that stays shuts the face, and limits the growth by assumption. A lack of deposition by the precursor alone, or a window's upper end, is therefore no sign that it's stable. In the other limit, if its carbon can also become graphite with no barrier, which may be too easy, the precursor alone first goes on depositing at 50 °C in rev-vdW-DF2. Only bare C atoms and chains become graphite, so any other fragments can jam the face, and delay that by over 100 K.", "rev-vdW-DF2": 373.0, "r²SCAN+rVV10": 348.0, "optB88-vdW": 398.0}, {"member": "Cu(hfac)(vtms)", "note": "None up to 923 K in RPBE. The precursor's carbon has no sink in the model's main runs, so any that stays shuts the face, and limits the growth by assumption. A lack of deposition by the precursor alone, or a window's upper end, is therefore no sign that it's stable. In the other limit, if its carbon can also become graphite with no barrier, which may be too easy, the precursor alone still stops up to 650 °C in rev-vdW-DF2. Other residues, or fragments that don't reach bare C, can still shut the face, so that is no sign of stability either.", "rev-vdW-DF2": 373.0, "r²SCAN+rVV10": 348.0, "optB88-vdW": 398.0}, {"member": "Cu(hfac)2", "note": "None up to 923 K in RPBE. As the precursor lands, a ligand already lets go of much of its hold on the metal, so its binding includes that, and its first barriers aren't those of the whole molecule. Whether a search finds such a form is partly chance, and can make similar precursors' binding differ by over 2 eV. The precursor's carbon has no sink in the model's main runs, so any that stays shuts the face, and limits the growth by assumption. A lack of deposition by the precursor alone, or a window's upper end, is therefore no sign that it's stable. In the other limit, if its carbon can also become graphite with no barrier, which may be too easy, the precursor alone still stops up to 650 °C in rev-vdW-DF2. Other residues, or fragments that don't reach bare C, can still shut the face, so that is no sign of stability either.", "rev-vdW-DF2": 373.0, "r²SCAN+rVV10": 373.0, "optB88-vdW": 398.0}, {"member": "[Cu(Me-amd)]2", "note": "None up to 923 K in RPBE. As the precursor lands, a ligand already lets go of much of its hold on the metal, so its binding includes that, and its first barriers aren't those of the whole molecule. Whether a search finds such a form is partly chance, and can make similar precursors' binding differ by over 2 eV. The precursor's carbon has no sink in the model's main runs, so any that stays shuts the face, and limits the growth by assumption. A lack of deposition by the precursor alone, or a window's upper end, is therefore no sign that it's stable. In the other limit, if its carbon can also become graphite with no barrier, which may be too easy, the precursor alone first goes on depositing at 125 °C in rev-vdW-DF2. Only bare C atoms and chains become graphite, so any other fragments can jam the face, and delay that by over 100 K.", "rev-vdW-DF2": 398.0, "r²SCAN+rVV10": 423.0, "optB88-vdW": 698.0}, {"member": "[Cu(iPr-amd)]2", "note": "Perhaps lower in rev-vdW-DF2 and r²SCAN+rVV10. As the precursor lands, a ligand already lets go of much of its hold on the metal, so its binding includes that, and its first barriers aren't those of the whole molecule. Whether a search finds such a form is partly chance, and can make similar precursors' binding differ by over 2 eV. The precursor's carbon has no sink in the model's main runs, so any that stays shuts the face, and limits the growth by assumption. A lack of deposition by the precursor alone, or a window's upper end, is therefore no sign that it's stable. In the other limit, if its carbon can also become graphite with no barrier, which may be too easy, the precursor alone first goes on depositing at 50 °C in rev-vdW-DF2. Only bare C atoms and chains become graphite, so any other fragments can jam the face, and delay that by over 100 K.", "rev-vdW-DF2": 323.0, "r²SCAN+rVV10": 323.0, "optB88-vdW": 348.0, "RPBE": 723.0}], "agreement": {"margin": 25.0, "all methods but RPBE": {"on_each_member's_sign": {"agree": 8, "disagree": 0}, "on_each_pair's_order": {"agree": 8, "disagree": 3, "too_close_to_tell": 17}}, "all methods": {"on_each_member's_sign": {"agree": 8, "disagree": 0}, "on_each_pair's_order": {"agree": 8, "disagree": 3, "too_close_to_tell": 17}}, "rev-vdW-DF2 against r²SCAN+rVV10": {"on_each_member's_sign": {"agree": 8, "disagree": 0}, "on_each_pair's_order": {"agree": 9, "disagree": 0, "too_close_to_tell": 19}, "mean_difference": 21.9, "mean_absolute_difference_as_percent_of_the_mean_size": 7.4, "mean_absolute_difference_in_changes_between_members_as_percent_of_their_mean_size": 45.6}, "optB88-vdW against r²SCAN+rVV10": {"on_each_member's_sign": {"agree": 8, "disagree": 0}, "on_each_pair's_order": {"agree": 13, "disagree": 3, "too_close_to_tell": 12}, "mean_difference": 87.5, "mean_absolute_difference_as_percent_of_the_mean_size": 22.9, "mean_absolute_difference_in_changes_between_members_as_percent_of_their_mean_size": 99.0}}}, {"quantity": "the lowest temperature at which the precursor by itself goes on depositing if its carbon can also become graphite with no barrier, in K", "methods_and_checks": ["Our own mean-field simulations of thermal ALD on one face of the film, every 25 °C from 50 to 650 °C, with rate constants from plane-wave DFT: rev-vdW-DF2's structures and vibrations, and each functional's single points. Doses are 10 Pa of the precursor for 2 s and 100 Pa of each co-reactant for 10 s. optB88-vdW is close kin to rev-vdW-DF2, and RPBE has no dispersion, which can give a molecule a false barrier to landing. The model has only the film's own surface and buries free carbon only where a quantity says so, so it can miss the decomposition that ends a real window. It assumes that by-products never return, so that an uphill cycle can run, that a dose of Si or B limits itself, and that just one layer of a compound film can react in a cycle, and mixes freely. It also assumes that H and a co-reactant's own species don't crowd the precursor's, though in DFT's layers they do. Many windows rest on that, so a note gives rev-vdW-DF2's value with shared crowding where it differs. Each cycle has its own list of steps, whose choice can change a carbon-bearing precursor's growth hundreds of times, and decide whether there is any. A full layer can jam, since a step's products need their whole size in it, which can give a false lack of growth. Growth can be very sensitive to those sizes: making one residue 7% smaller cut one cycle's a hundredfold, and giving fragments that differ only in H their own sizes, in place of one, moved some onsets by over 200 K, in several functionals alike. Growth counts as the film's where it's near its composition, the precursor doesn't go on depositing with its residues, and no one foreign solid stays favoured, with over one atom a nm² of its foreign elements on the face, through all the doses (in unlimited growth, the precursor's) of the last cycle, or of most of the last ones where they swing. One usually is after some dose, so a real film may be impure. Growth doesn't count as self-limited where a longer dose of the precursor, or of a co-reactant with Al or Zn, was found to raise the deposit steeply, to several layers. All four functionals put every checked deposition from a halide, a carbonyl or RuO4 too far uphill, by about half of its enthalpy's mean size, so a lack of growth, or etching, may be false even where they agree. This model missed our pass mark against published processes (70% of each outcome right, and temperatures within 50 K, better than guessing their median and 75% in order). So did an earlier version, whose cases guided its changes. It ran at its own doses, on flat faces, and is fitted to no case, but wasn't built blind to any. Growth counted, self-limited or not, at any temperature that the paper tried, unless one foreign solid stayed favoured. The figures are rev-vdW-DF2's. Its new cases are too few for a pass. Of 6 processes that grew the metal, it grew it in 3, but all of those are just old cases with one more dose. In 6 that grew an oxide or a nitride, it grew no metal, but nothing else either. For 7 precursors, its temperatures of decomposition were a mean 219 K from the published ones (42% of the absolute temperature; +162 K with its sign), or 120 K (23%; +40 K) if their carbon can become graphite, against 85 K for guessing their median. Many of the published ones are only upper bounds, and one is disputed. On the old cases, which are no test of the changes, it grew the metal in 19 of the 24 that did (RPBE in 4, and rev-vdW-DF2 in 2 if every adsorbate crowds every other), and wrongly in 3 of the 11 that didn't. It was off by 78 K (16%; +58 K) in 18 lowest reported temperatures of growth, against 47 K for guessing, and by 267 K (50%; +255 K) in 8 of decomposition, or 126 K (24%; +37 K) with graphite, against 86 K. Temperatures outside 50 to 650 °C count as those ends, and without graphite 9 of the 15 precursors didn't decompose below 650 °C. Most of the processes that grew the metal burn the ligands of Ru, Rh or Ir, and none confirms the model's growth from a chloride, or of a silicide or an aluminide. The model also missed our pass mark on published processes for Co, Cu, Ni, Pt, W and four nitrides, with no silicide or aluminide among them. They were listed beforehand, but the model was then changed after runs on closely related cycles, and a few weren't calculated. In rev-vdW-DF2 it grew the metal in 13 of 15 that did (7 if every adsorbate crowds every other, and 4 in RPBE), though two of those were only a Cu precursor's own decomposition. The count stayed at 13 until more of nitrogen's steps were added, which made it 14, but that came after these results had been seen, so the gain is no test. It grew the metal in just 2 of 12 more that had been set aside as poorer tests. It grew a conducting nitride in 2 of 10 that did, and only from 450 °C. Of 28 that gave an oxide, another nitride or nothing, it wrongly grew the conductor in 11 (4 with that crowding), and nothing in 14. With O₂ or O₃ as the only co-reactant, all 12 processes of Co, Cu, Ni and W really gave oxides, but it gave the metal in 7. It was off by a mean 122 K (23% of the absolute temperature; +89 K with its sign) in 11 lowest reported temperatures of growth, most of all on the nitrides, against 79 K for guessing their median. In 11 temperatures of decomposition, many only bounds and none on Cu or Ni, it was off by 264 K (51%; +264 K), or 135 K (26%; +84 K) with graphite, against 66 K. Those figures count as 650 °C the 2 that didn't grow below that, and the 7 that didn't decompose (1 with graphite)."], "members": [{"member": "Cu(P(CH3)3)(acac)", "note": "No temperature can be given in RPBE. Perhaps lower in rev-vdW-DF2, r²SCAN+rVV10 and optB88-vdW. The precursor's carbon has no sink in the model's main runs, so any that stays shuts the face, and limits the growth by assumption. A lack of deposition by the precursor alone, or a window's upper end, is therefore no sign that it's stable. In the other limit, if its carbon can also become graphite with no barrier, which may be too easy, the precursor alone first goes on depositing at 50 °C in rev-vdW-DF2. Only bare C atoms and chains become graphite, so any other fragments can jam the face, and delay that by over 100 K.", "rev-vdW-DF2": 323.0, "r²SCAN+rVV10": 323.0, "optB88-vdW": 323.0}, {"member": "Cu(P(CH3)3)Cp", "note": "No temperature can be given in RPBE. With shared crowding, 698 K. As the precursor lands, a ligand already lets go of much of its hold on the metal, so its binding includes that, and its first barriers aren't those of the whole molecule. Whether a search finds such a form is partly chance, and can make similar precursors' binding differ by over 2 eV. The precursor's carbon has no sink in the model's main runs, so any that stays shuts the face, and limits the growth by assumption. A lack of deposition by the precursor alone, or a window's upper end, is therefore no sign that it's stable. In the other limit, if its carbon can also become graphite with no barrier, which may be too easy, the precursor alone first goes on depositing at 400 °C in rev-vdW-DF2. Only bare C atoms and chains become graphite, so any other fragments can jam the face, and delay that by over 100 K.", "rev-vdW-DF2": 673.0, "r²SCAN+rVV10": 673.0, "optB88-vdW": 673.0}, {"member": "Cu(acac)2", "note": "No temperature can be given in RPBE. With shared crowding, 748 K. As the precursor lands, a ligand already lets go of much of its hold on the metal, so its binding includes that, and its first barriers aren't those of the whole molecule. Whether a search finds such a form is partly chance, and can make similar precursors' binding differ by over 2 eV. The precursor's carbon has no sink in the model's main runs, so any that stays shuts the face, and limits the growth by assumption. A lack of deposition by the precursor alone, or a window's upper end, is therefore no sign that it's stable. In the other limit, if its carbon can also become graphite with no barrier, which may be too easy, the precursor alone first goes on depositing at 450 °C in rev-vdW-DF2. Only bare C atoms and chains become graphite, so any other fragments can jam the face, and delay that by over 100 K.", "rev-vdW-DF2": 723.0, "r²SCAN+rVV10": 723.0, "optB88-vdW": 723.0}, {"member": "Cu(dmap)2", "note": "No temperature can be given in RPBE. Perhaps lower in rev-vdW-DF2, r²SCAN+rVV10 and optB88-vdW. Published ALD with this precursor runs at 80 to 175 °C, so any deposition by itself there, and the unlimited growth that follows from it, are probably false. As the precursor lands, a ligand already lets go of much of its hold on the metal, so its binding includes that, and its first barriers aren't those of the whole molecule. Whether a search finds such a form is partly chance, and can make similar precursors' binding differ by over 2 eV. The precursor's carbon has no sink in the model's main runs, so any that stays shuts the face, and limits the growth by assumption. A lack of deposition by the precursor alone, or a window's upper end, is therefore no sign that it's stable. In the other limit, if its carbon can also become graphite with no barrier, which may be too easy, the precursor alone first goes on depositing at 50 °C in rev-vdW-DF2. Only bare C atoms and chains become graphite, so any other fragments can jam the face, and delay that by over 100 K.", "rev-vdW-DF2": 323.0, "r²SCAN+rVV10": 323.0, "optB88-vdW": 323.0}, {"member": "Cu(hfac)(cod)", "note": "No temperature can be given in RPBE. Perhaps lower in rev-vdW-DF2, r²SCAN+rVV10 and optB88-vdW. As the precursor lands, a ligand already lets go of much of its hold on the metal, so its binding includes that, and its first barriers aren't those of the whole molecule. Whether a search finds such a form is partly chance, and can make similar precursors' binding differ by over 2 eV. The precursor's carbon has no sink in the model's main runs, so any that stays shuts the face, and limits the growth by assumption. A lack of deposition by the precursor alone, or a window's upper end, is therefore no sign that it's stable. In the other limit, if its carbon can also become graphite with no barrier, which may be too easy, the precursor alone first goes on depositing at 50 °C in rev-vdW-DF2. Only bare C atoms and chains become graphite, so any other fragments can jam the face, and delay that by over 100 K.", "rev-vdW-DF2": 323.0, "r²SCAN+rVV10": 323.0, "optB88-vdW": 323.0}, {"member": "Cu(hfac)(vtms)", "note": "No temperature can be given in rev-vdW-DF2, r²SCAN+rVV10, optB88-vdW and RPBE. The precursor's carbon has no sink in the model's main runs, so any that stays shuts the face, and limits the growth by assumption. A lack of deposition by the precursor alone, or a window's upper end, is therefore no sign that it's stable. In the other limit, if its carbon can also become graphite with no barrier, which may be too easy, the precursor alone still stops up to 650 °C in rev-vdW-DF2. Other residues, or fragments that don't reach bare C, can still shut the face, so that is no sign of stability either."}, {"member": "Cu(hfac)2", "note": "No temperature can be given in rev-vdW-DF2, r²SCAN+rVV10, optB88-vdW and RPBE. As the precursor lands, a ligand already lets go of much of its hold on the metal, so its binding includes that, and its first barriers aren't those of the whole molecule. Whether a search finds such a form is partly chance, and can make similar precursors' binding differ by over 2 eV. The precursor's carbon has no sink in the model's main runs, so any that stays shuts the face, and limits the growth by assumption. A lack of deposition by the precursor alone, or a window's upper end, is therefore no sign that it's stable. In the other limit, if its carbon can also become graphite with no barrier, which may be too easy, the precursor alone still stops up to 650 °C in rev-vdW-DF2. Other residues, or fragments that don't reach bare C, can still shut the face, so that is no sign of stability either."}, {"member": "[Cu(Me-amd)]2", "note": "As the precursor lands, a ligand already lets go of much of its hold on the metal, so its binding includes that, and its first barriers aren't those of the whole molecule. Whether a search finds such a form is partly chance, and can make similar precursors' binding differ by over 2 eV. The precursor's carbon has no sink in the model's main runs, so any that stays shuts the face, and limits the growth by assumption. A lack of deposition by the precursor alone, or a window's upper end, is therefore no sign that it's stable. In the other limit, if its carbon can also become graphite with no barrier, which may be too easy, the precursor alone first goes on depositing at 125 °C in rev-vdW-DF2. Only bare C atoms and chains become graphite, so any other fragments can jam the face, and delay that by over 100 K.", "rev-vdW-DF2": 398.0, "r²SCAN+rVV10": 348.0, "optB88-vdW": 398.0, "RPBE": 698.0}, {"member": "[Cu(iPr-amd)]2", "note": "No temperature can be given in RPBE. Perhaps lower in rev-vdW-DF2, r²SCAN+rVV10 and optB88-vdW. As the precursor lands, a ligand already lets go of much of its hold on the metal, so its binding includes that, and its first barriers aren't those of the whole molecule. Whether a search finds such a form is partly chance, and can make similar precursors' binding differ by over 2 eV. The precursor's carbon has no sink in the model's main runs, so any that stays shuts the face, and limits the growth by assumption. A lack of deposition by the precursor alone, or a window's upper end, is therefore no sign that it's stable. In the other limit, if its carbon can also become graphite with no barrier, which may be too easy, the precursor alone first goes on depositing at 50 °C in rev-vdW-DF2. Only bare C atoms and chains become graphite, so any other fragments can jam the face, and delay that by over 100 K.", "rev-vdW-DF2": 323.0, "r²SCAN+rVV10": 323.0, "optB88-vdW": 323.0}], "agreement": {"margin": 25.0, "all methods but RPBE": {"on_each_member's_sign": {"agree": 7, "disagree": 0}, "on_each_pair's_order": {"agree": 11, "disagree": 0, "too_close_to_tell": 10}}, "all methods": {"on_each_member's_sign": {"agree": 7, "disagree": 0}, "on_each_pair's_order": {"agree": 11, "disagree": 0, "too_close_to_tell": 10}}, "r²SCAN+rVV10 against rev-vdW-DF2": {"on_each_member's_sign": {"agree": 7, "disagree": 0}, "on_each_pair's_order": {"agree": 11, "disagree": 0, "too_close_to_tell": 10}, "mean_difference": -7.14, "mean_absolute_difference_as_percent_of_the_mean_size": 1.6, "mean_absolute_difference_in_changes_between_members_as_percent_of_their_mean_size": 7.6}, "optB88-vdW against rev-vdW-DF2": {"on_each_member's_sign": {"agree": 7, "disagree": 0}, "on_each_pair's_order": {"agree": 15, "disagree": 0, "too_close_to_tell": 6}, "mean_difference": 0.0, "mean_absolute_difference_as_percent_of_the_mean_size": 0.0, "mean_absolute_difference_in_changes_between_members_as_percent_of_their_mean_size": 0.0}}}, {"quantity": "the width of the film's window of self-limited growth up to 400 °C, in K (25 for each temperature in it)", "methods_and_checks": ["Our own mean-field simulations of thermal ALD on one face of the film, every 25 °C from 50 to 650 °C, with rate constants from plane-wave DFT: rev-vdW-DF2's structures and vibrations, and each functional's single points. Doses are 10 Pa of the precursor for 2 s and 100 Pa of each co-reactant for 10 s. optB88-vdW is close kin to rev-vdW-DF2, and RPBE has no dispersion, which can give a molecule a false barrier to landing. The model has only the film's own surface and buries free carbon only where a quantity says so, so it can miss the decomposition that ends a real window. It assumes that by-products never return, so that an uphill cycle can run, that a dose of Si or B limits itself, and that just one layer of a compound film can react in a cycle, and mixes freely. It also assumes that H and a co-reactant's own species don't crowd the precursor's, though in DFT's layers they do. Many windows rest on that, so a note gives rev-vdW-DF2's value with shared crowding where it differs. Each cycle has its own list of steps, whose choice can change a carbon-bearing precursor's growth hundreds of times, and decide whether there is any. A full layer can jam, since a step's products need their whole size in it, which can give a false lack of growth. Growth can be very sensitive to those sizes: making one residue 7% smaller cut one cycle's a hundredfold, and giving fragments that differ only in H their own sizes, in place of one, moved some onsets by over 200 K, in several functionals alike. Growth counts as the film's where it's near its composition, the precursor doesn't go on depositing with its residues, and no one foreign solid stays favoured, with over one atom a nm² of its foreign elements on the face, through all the doses (in unlimited growth, the precursor's) of the last cycle, or of most of the last ones where they swing. One usually is after some dose, so a real film may be impure. Growth doesn't count as self-limited where a longer dose of the precursor, or of a co-reactant with Al or Zn, was found to raise the deposit steeply, to several layers. All four functionals put every checked deposition from a halide, a carbonyl or RuO4 too far uphill, by about half of its enthalpy's mean size, so a lack of growth, or etching, may be false even where they agree. This model missed our pass mark against published processes (70% of each outcome right, and temperatures within 50 K, better than guessing their median and 75% in order). So did an earlier version, whose cases guided its changes. It ran at its own doses, on flat faces, and is fitted to no case, but wasn't built blind to any. Growth counted, self-limited or not, at any temperature that the paper tried, unless one foreign solid stayed favoured. The figures are rev-vdW-DF2's. Its new cases are too few for a pass. Of 6 processes that grew the metal, it grew it in 3, but all of those are just old cases with one more dose. In 6 that grew an oxide or a nitride, it grew no metal, but nothing else either. For 7 precursors, its temperatures of decomposition were a mean 219 K from the published ones (42% of the absolute temperature; +162 K with its sign), or 120 K (23%; +40 K) if their carbon can become graphite, against 85 K for guessing their median. Many of the published ones are only upper bounds, and one is disputed. On the old cases, which are no test of the changes, it grew the metal in 19 of the 24 that did (RPBE in 4, and rev-vdW-DF2 in 2 if every adsorbate crowds every other), and wrongly in 3 of the 11 that didn't. It was off by 78 K (16%; +58 K) in 18 lowest reported temperatures of growth, against 47 K for guessing, and by 267 K (50%; +255 K) in 8 of decomposition, or 126 K (24%; +37 K) with graphite, against 86 K. Temperatures outside 50 to 650 °C count as those ends, and without graphite 9 of the 15 precursors didn't decompose below 650 °C. Most of the processes that grew the metal burn the ligands of Ru, Rh or Ir, and none confirms the model's growth from a chloride, or of a silicide or an aluminide. The model also missed our pass mark on published processes for Co, Cu, Ni, Pt, W and four nitrides, with no silicide or aluminide among them. They were listed beforehand, but the model was then changed after runs on closely related cycles, and a few weren't calculated. In rev-vdW-DF2 it grew the metal in 13 of 15 that did (7 if every adsorbate crowds every other, and 4 in RPBE), though two of those were only a Cu precursor's own decomposition. The count stayed at 13 until more of nitrogen's steps were added, which made it 14, but that came after these results had been seen, so the gain is no test. It grew the metal in just 2 of 12 more that had been set aside as poorer tests. It grew a conducting nitride in 2 of 10 that did, and only from 450 °C. Of 28 that gave an oxide, another nitride or nothing, it wrongly grew the conductor in 11 (4 with that crowding), and nothing in 14. With O₂ or O₃ as the only co-reactant, all 12 processes of Co, Cu, Ni and W really gave oxides, but it gave the metal in 7. It was off by a mean 122 K (23% of the absolute temperature; +89 K with its sign) in 11 lowest reported temperatures of growth, most of all on the nitrides, against 79 K for guessing their median. In 11 temperatures of decomposition, many only bounds and none on Cu or Ni, it was off by 264 K (51%; +264 K), or 135 K (26%; +84 K) with graphite, against 66 K. Those figures count as 650 °C the 2 that didn't grow below that, and the 7 that didn't decompose (1 with graphite)."], "members": [{"member": "Cu(P(CH3)3)(acac)", "note": "With shared crowding, 25 K. The precursor's carbon has no sink in the model's main runs, so any that stays shuts the face, and limits the growth by assumption. A lack of deposition by the precursor alone, or a window's upper end, is therefore no sign that it's stable. In the other limit, if its carbon can also become graphite with no barrier, which may be too easy, the precursor alone first goes on depositing at 50 °C in rev-vdW-DF2. Only bare C atoms and chains become graphite, so any other fragments can jam the face, and delay that by over 100 K. Growth counts as self-limited at 200 °C in r²SCAN+rVV10; 175 °C in optB88-vdW, though it's unlimited at a lower temperature. Only thresholds tell the two apart, so it may still rise in step with the dose. ", "rev-vdW-DF2": 0.0, "r²SCAN+rVV10": 0.0, "optB88-vdW": 25.0, "RPBE": 0.0}, {"member": "Cu(P(CH3)3)Cp", "note": "As the precursor lands, a ligand already lets go of much of its hold on the metal, so its binding includes that, and its first barriers aren't those of the whole molecule. Whether a search finds such a form is partly chance, and can make similar precursors' binding differ by over 2 eV. The precursor's carbon has no sink in the model's main runs, so any that stays shuts the face, and limits the growth by assumption. A lack of deposition by the precursor alone, or a window's upper end, is therefore no sign that it's stable. In the other limit, if its carbon can also become graphite with no barrier, which may be too easy, the precursor alone first goes on depositing at 400 °C in rev-vdW-DF2. Only bare C atoms and chains become graphite, so any other fragments can jam the face, and delay that by over 100 K.", "rev-vdW-DF2": 0.0, "r²SCAN+rVV10": 0.0, "optB88-vdW": 0.0, "RPBE": 0.0}, {"member": "Cu(acac)2", "note": "As the precursor lands, a ligand already lets go of much of its hold on the metal, so its binding includes that, and its first barriers aren't those of the whole molecule. Whether a search finds such a form is partly chance, and can make similar precursors' binding differ by over 2 eV. The precursor's carbon has no sink in the model's main runs, so any that stays shuts the face, and limits the growth by assumption. A lack of deposition by the precursor alone, or a window's upper end, is therefore no sign that it's stable. In the other limit, if its carbon can also become graphite with no barrier, which may be too easy, the precursor alone first goes on depositing at 450 °C in rev-vdW-DF2. Only bare C atoms and chains become graphite, so any other fragments can jam the face, and delay that by over 100 K.", "rev-vdW-DF2": 0.0, "r²SCAN+rVV10": 0.0, "optB88-vdW": 0.0, "RPBE": 0.0}, {"member": "Cu(dmap)2", "note": "Published ALD with this precursor runs at 80 to 175 °C, so any deposition by itself there, and the unlimited growth that follows from it, are probably false. As the precursor lands, a ligand already lets go of much of its hold on the metal, so its binding includes that, and its first barriers aren't those of the whole molecule. Whether a search finds such a form is partly chance, and can make similar precursors' binding differ by over 2 eV. The precursor's carbon has no sink in the model's main runs, so any that stays shuts the face, and limits the growth by assumption. A lack of deposition by the precursor alone, or a window's upper end, is therefore no sign that it's stable. In the other limit, if its carbon can also become graphite with no barrier, which may be too easy, the precursor alone first goes on depositing at 50 °C in rev-vdW-DF2. Only bare C atoms and chains become graphite, so any other fragments can jam the face, and delay that by over 100 K.", "rev-vdW-DF2": 0.0, "r²SCAN+rVV10": 0.0, "optB88-vdW": 0.0, "RPBE": 0.0}, {"member": "Cu(hfac)(cod)", "note": "As the precursor lands, a ligand already lets go of much of its hold on the metal, so its binding includes that, and its first barriers aren't those of the whole molecule. Whether a search finds such a form is partly chance, and can make similar precursors' binding differ by over 2 eV. The precursor's carbon has no sink in the model's main runs, so any that stays shuts the face, and limits the growth by assumption. A lack of deposition by the precursor alone, or a window's upper end, is therefore no sign that it's stable. In the other limit, if its carbon can also become graphite with no barrier, which may be too easy, the precursor alone first goes on depositing at 50 °C in rev-vdW-DF2. Only bare C atoms and chains become graphite, so any other fragments can jam the face, and delay that by over 100 K. Growth counts as self-limited at 175 to 200 °C in rev-vdW-DF2; 225 °C in optB88-vdW, though it's unlimited at a lower temperature. Only thresholds tell the two apart, so it may still rise in step with the dose.", "rev-vdW-DF2": 0.0, "r²SCAN+rVV10": 0.0, "optB88-vdW": 0.0, "RPBE": 0.0}, {"member": "Cu(hfac)(vtms)", "note": "The precursor's carbon has no sink in the model's main runs, so any that stays shuts the face, and limits the growth by assumption. A lack of deposition by the precursor alone, or a window's upper end, is therefore no sign that it's stable. In the other limit, if its carbon can also become graphite with no barrier, which may be too easy, the precursor alone still stops up to 650 °C in rev-vdW-DF2. Other residues, or fragments that don't reach bare C, can still shut the face, so that is no sign of stability either.", "rev-vdW-DF2": 0.0, "r²SCAN+rVV10": 0.0, "optB88-vdW": 0.0, "RPBE": 0.0}, {"member": "Cu(hfac)2", "note": "As the precursor lands, a ligand already lets go of much of its hold on the metal, so its binding includes that, and its first barriers aren't those of the whole molecule. Whether a search finds such a form is partly chance, and can make similar precursors' binding differ by over 2 eV. The precursor's carbon has no sink in the model's main runs, so any that stays shuts the face, and limits the growth by assumption. A lack of deposition by the precursor alone, or a window's upper end, is therefore no sign that it's stable. In the other limit, if its carbon can also become graphite with no barrier, which may be too easy, the precursor alone still stops up to 650 °C in rev-vdW-DF2. Other residues, or fragments that don't reach bare C, can still shut the face, so that is no sign of stability either.", "rev-vdW-DF2": 0.0, "r²SCAN+rVV10": 0.0, "optB88-vdW": 0.0, "RPBE": 0.0}, {"member": "[Cu(Me-amd)]2", "note": "As the precursor lands, a ligand already lets go of much of its hold on the metal, so its binding includes that, and its first barriers aren't those of the whole molecule. Whether a search finds such a form is partly chance, and can make similar precursors' binding differ by over 2 eV. The precursor's carbon has no sink in the model's main runs, so any that stays shuts the face, and limits the growth by assumption. A lack of deposition by the precursor alone, or a window's upper end, is therefore no sign that it's stable. In the other limit, if its carbon can also become graphite with no barrier, which may be too easy, the precursor alone first goes on depositing at 125 °C in rev-vdW-DF2. Only bare C atoms and chains become graphite, so any other fragments can jam the face, and delay that by over 100 K.", "rev-vdW-DF2": 0.0, "r²SCAN+rVV10": 0.0, "optB88-vdW": 0.0, "RPBE": 0.0}, {"member": "[Cu(iPr-amd)]2", "note": "As the precursor lands, a ligand already lets go of much of its hold on the metal, so its binding includes that, and its first barriers aren't those of the whole molecule. Whether a search finds such a form is partly chance, and can make similar precursors' binding differ by over 2 eV. The precursor's carbon has no sink in the model's main runs, so any that stays shuts the face, and limits the growth by assumption. A lack of deposition by the precursor alone, or a window's upper end, is therefore no sign that it's stable. In the other limit, if its carbon can also become graphite with no barrier, which may be too easy, the precursor alone first goes on depositing at 50 °C in rev-vdW-DF2. Only bare C atoms and chains become graphite, so any other fragments can jam the face, and delay that by over 100 K.", "rev-vdW-DF2": 0.0, "r²SCAN+rVV10": 0.0, "optB88-vdW": 0.0, "RPBE": 0.0}, {"member": "[CuCl]3", "note": "For this halide the functionals may err downhill. rev-vdW-DF2's enthalpy of 1/4 [CuCl]4(g) → Cu(s) + 1/2 Cl2(g) at 25 °C is 0.72 eV, 28% under ωB97M-V's 1.00 (which uses the metal's measured sublimation), and optB88-vdW's is near it. So their growth, above all by the precursor alone, may be false or begin too cold. In rev-vdW-DF2 CuCl's dose is over 10,000 times its vapour pressure at 50 °C, so it would probably just condense there. The model doesn't let it, so any growth there may be false.", "rev-vdW-DF2": 0.0, "r²SCAN+rVV10": 0.0, "optB88-vdW": 0.0, "RPBE": 0.0}, {"member": "[CuI]3", "note": "For this halide the functionals may err downhill. rev-vdW-DF2's enthalpy of 1/4 [CuI]4(g) → Cu(s) + 1/2 I2(g) at 25 °C is 0.16 eV, 62% under ωB97M-V's 0.42 (which uses the metal's measured sublimation), and optB88-vdW's is near it. So their growth, above all by the precursor alone, may be false or begin too cold. In rev-vdW-DF2 CuI's dose is over 10,000 times its vapour pressure at 50 to 175 °C, so it would probably just condense there. The model doesn't let it, so any growth there may be false.", "rev-vdW-DF2": 0.0, "r²SCAN+rVV10": 0.0, "optB88-vdW": 0.0, "RPBE": 0.0}], "agreement": {"margin": 25.0, "all methods but RPBE": {"on_each_member's_sign": {"agree": 0, "disagree": 0, "too_close_to_tell": 11}, "on_each_pair's_order": {"agree": 0, "disagree": 0, "too_close_to_tell": 55}}, "all methods": {"on_each_member's_sign": {"agree": 0, "disagree": 0, "too_close_to_tell": 11}, "on_each_pair's_order": {"agree": 0, "disagree": 0, "too_close_to_tell": 55}}, "r²SCAN+rVV10 against rev-vdW-DF2": {"on_each_member's_sign": {"agree": 0, "disagree": 0, "too_close_to_tell": 11}, "on_each_pair's_order": {"agree": 0, "disagree": 0, "too_close_to_tell": 55}, "mean_difference": 0.0, "mean_absolute_difference_as_percent_of_the_mean_size": null, "mean_absolute_difference_in_changes_between_members_as_percent_of_their_mean_size": null}, "optB88-vdW against rev-vdW-DF2": {"on_each_member's_sign": {"agree": 0, "disagree": 0, "too_close_to_tell": 11}, "on_each_pair's_order": {"agree": 0, "disagree": 0, "too_close_to_tell": 55}, "mean_difference": 2.27, "mean_absolute_difference_as_percent_of_the_mean_size": null, "mean_absolute_difference_in_changes_between_members_as_percent_of_their_mean_size": null}, "RPBE against rev-vdW-DF2": {"on_each_member's_sign": {"agree": 0, "disagree": 0, "too_close_to_tell": 11}, "on_each_pair's_order": {"agree": 0, "disagree": 0, "too_close_to_tell": 55}, "mean_difference": 0.0, "mean_absolute_difference_as_percent_of_the_mean_size": null, "mean_absolute_difference_in_changes_between_members_as_percent_of_their_mean_size": null}}}]}